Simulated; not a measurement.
{"series": "Thermal ALD from Cu(P(CH3)3)Cp and Al(CH3)3", "what_changes": "the film or its face", "about": "These values are gathered from the members' own records, and the series may have further members that aren't given here. A pair of members is compared in the methods that have both. The methods disagree on it if two put it in opposite orders, each by more than any stated margin, and it's otherwise too close to tell if one is within that margin. Signs are counted likewise. A percentage is null where the mean size is within the margin. Agreement between methods doesn't show that they're right.", "quantities": [{"quantity": "the lowest temperature at which one dose of the precursor by itself leaves a C atom a nm² in broken ligands, in K", "methods_and_checks": ["Our own mean-field simulations of thermal ALD on one face of the film, every 25 °C from 50 to 650 °C, with rate constants from plane-wave DFT: rev-vdW-DF2's structures and vibrations, and each functional's single points. Doses are 10 Pa of the precursor for 2 s and 100 Pa of each co-reactant for 10 s. optB88-vdW is close kin to rev-vdW-DF2, and RPBE has no dispersion, which can give a molecule a false barrier to landing. The model has only the film's own surface and buries free carbon only where a quantity says so, so it can miss the decomposition that ends a real window. It assumes that by-products never return, so that an uphill cycle can run, that a dose of Si or B limits itself, and that just one layer of a compound film can react in a cycle, and mixes freely. It also assumes that H and a co-reactant's own species don't crowd the precursor's, though in DFT's layers they do. Many windows rest on that, so a note gives rev-vdW-DF2's value with shared crowding where it differs. Each cycle has its own list of steps, whose choice can change a carbon-bearing precursor's growth hundreds of times, and decide whether there is any. A full layer can jam, since a step's products need their whole size in it, which can give a false lack of growth. Growth can be very sensitive to those sizes: making one residue 7% smaller cut one cycle's a hundredfold, and giving fragments that differ only in H their own sizes, in place of one, moved some onsets by over 200 K, in several functionals alike. Growth counts as the film's where it's near its composition, the precursor doesn't go on depositing with its residues, and no one foreign solid stays favoured, with over one atom a nm² of its foreign elements on the face, through all the doses (in unlimited growth, the precursor's) of the last cycle, or of most of the last ones where they swing. One usually is after some dose, so a real film may be impure. Growth doesn't count as self-limited where a longer dose of the precursor, or of a co-reactant with Al or Zn, was found to raise the deposit steeply, to several layers. All four functionals put every checked deposition from a halide, a carbonyl or RuO4 too far uphill, by about half of its enthalpy's mean size, so a lack of growth, or etching, may be false even where they agree. This model missed our pass mark against published processes (70% of each outcome right, and temperatures within 50 K, better than guessing their median and 75% in order). So did an earlier version, whose cases guided its changes. It ran at its own doses, on flat faces, and is fitted to no case, but wasn't built blind to any. Growth counted, self-limited or not, at any temperature that the paper tried, unless one foreign solid stayed favoured. The figures are rev-vdW-DF2's. Its new cases are too few for a pass. Of 6 processes that grew the metal, it grew it in 3, but all of those are just old cases with one more dose. In 6 that grew an oxide or a nitride, it grew no metal, but nothing else either. For 7 precursors, its temperatures of decomposition were a mean 219 K from the published ones (42% of the absolute temperature; +162 K with its sign), or 120 K (23%; +40 K) if their carbon can become graphite, against 85 K for guessing their median. Many of the published ones are only upper bounds, and one is disputed. On the old cases, which are no test of the changes, it grew the metal in 19 of the 24 that did (RPBE in 4, and rev-vdW-DF2 in 2 if every adsorbate crowds every other), and wrongly in 3 of the 11 that didn't. It was off by 78 K (16%; +58 K) in 18 lowest reported temperatures of growth, against 47 K for guessing, and by 267 K (50%; +255 K) in 8 of decomposition, or 126 K (24%; +37 K) with graphite, against 86 K. Temperatures outside 50 to 650 °C count as those ends, and without graphite 9 of the 15 precursors didn't decompose below 650 °C. Most of the processes that grew the metal burn the ligands of Ru, Rh or Ir, and none confirms the model's growth from a chloride, or of a silicide or an aluminide. The model also missed our pass mark on published processes for Co, Cu, Ni, Pt, W and four nitrides, with no silicide or aluminide among them. They were listed beforehand, but the model was then changed after runs on closely related cycles, and a few weren't calculated. In rev-vdW-DF2 it grew the metal in 13 of 15 that did (7 if every adsorbate crowds every other, and 4 in RPBE), though two of those were only a Cu precursor's own decomposition. The count stayed at 13 until more of nitrogen's steps were added, which made it 14, but that came after these results had been seen, so the gain is no test. It grew the metal in just 2 of 12 more that had been set aside as poorer tests. It grew a conducting nitride in 2 of 10 that did, and only from 450 °C. Of 28 that gave an oxide, another nitride or nothing, it wrongly grew the conductor in 11 (4 with that crowding), and nothing in 14. With O₂ or O₃ as the only co-reactant, all 12 processes of Co, Cu, Ni and W really gave oxides, but it gave the metal in 7. It was off by a mean 122 K (23% of the absolute temperature; +89 K with its sign) in 11 lowest reported temperatures of growth, most of all on the nitrides, against 79 K for guessing their median. In 11 temperatures of decomposition, many only bounds and none on Cu or Ni, it was off by 264 K (51%; +264 K), or 135 K (26%; +84 K) with graphite, against 66 K. Those figures count as 650 °C the 2 that didn't grow below that, and the 7 that didn't decompose (1 with graphite)."], "members": [{"member": "η₂-CuAl(001)", "note": "With shared crowding, 498 K. As the precursor lands, a ligand already lets go of much of its hold on the metal, so its binding includes that, and its first barriers aren't those of the whole molecule. Whether a search finds such a form is partly chance, and can make similar precursors' binding differ by over 2 eV. The precursor's carbon has no sink in the model's main runs, so any that stays shuts the face, and limits the growth by assumption. A lack of deposition by the precursor alone, or a window's upper end, is therefore no sign that it's stable. In the other limit, if its carbon can also become graphite with no barrier, which may be too easy, the precursor alone first goes on depositing at 475 °C in rev-vdW-DF2. Only bare C atoms and chains become graphite, so any other fragments can jam the face, and delay that by over 100 K. Near or below the simulated amounts of CH3*, DFT's layers rebuild the face or react, so their saturation is unsure, and a real face may go on reacting.", "rev-vdW-DF2": 448.0, "r²SCAN+rVV10": 473.0, "optB88-vdW": 448.0, "RPBE": 448.0}, {"member": "θ-CuAl₂(001)", "note": "As the precursor lands, a ligand already lets go of much of its hold on the metal, so its binding includes that, and its first barriers aren't those of the whole molecule. Whether a search finds such a form is partly chance, and can make similar precursors' binding differ by over 2 eV. The precursor's carbon has no sink in the model's main runs, so any that stays shuts the face, and limits the growth by assumption. A lack of deposition by the precursor alone, or a window's upper end, is therefore no sign that it's stable. In the other limit, if its carbon can also become graphite with no barrier, which may be too easy, the precursor alone first goes on depositing at 325 °C in rev-vdW-DF2. Only bare C atoms and chains become graphite, so any other fragments can jam the face, and delay that by over 100 K. Near or below the simulated amounts of Cu* and CH3*, DFT's layers rebuild the face or react, so their saturation is unsure, and a real face may go on reacting.", "rev-vdW-DF2": 448.0, "r²SCAN+rVV10": 398.0, "optB88-vdW": 448.0, "RPBE": 523.0}, {"member": "θ-CuAl₂(101)", "note": "As the precursor lands, a ligand already lets go of much of its hold on the metal, so its binding includes that, and its first barriers aren't those of the whole molecule. Whether a search finds such a form is partly chance, and can make similar precursors' binding differ by over 2 eV. The precursor's carbon has no sink in the model's main runs, so any that stays shuts the face, and limits the growth by assumption. A lack of deposition by the precursor alone, or a window's upper end, is therefore no sign that it's stable. In the other limit, if its carbon can also become graphite with no barrier, which may be too easy, the precursor alone first goes on depositing at 350 °C in rev-vdW-DF2. Only bare C atoms and chains become graphite, so any other fragments can jam the face, and delay that by over 100 K. Near or below the simulated amounts of Cu*, DFT's layers rebuild the face or react, so their saturation is unsure, and a real face may go on reacting.", "rev-vdW-DF2": 448.0, "r²SCAN+rVV10": 448.0, "optB88-vdW": 473.0, "RPBE": 448.0}], "agreement": {"margin": 25.0, "all methods but RPBE": {"on_each_member's_sign": {"agree": 3, "disagree": 0}, "on_each_pair's_order": {"agree": 0, "disagree": 0, "too_close_to_tell": 3}}, "all methods": {"on_each_member's_sign": {"agree": 3, "disagree": 0}, "on_each_pair's_order": {"agree": 0, "disagree": 2, "too_close_to_tell": 1}}, "r²SCAN+rVV10 against rev-vdW-DF2": {"on_each_member's_sign": {"agree": 3, "disagree": 0}, "on_each_pair's_order": {"agree": 0, "disagree": 0, "too_close_to_tell": 3}, "mean_difference": -8.33, "mean_absolute_difference_as_percent_of_the_mean_size": 5.6, "mean_absolute_difference_in_changes_between_members_as_percent_of_their_mean_size": null}, "optB88-vdW against rev-vdW-DF2": {"on_each_member's_sign": {"agree": 3, "disagree": 0}, "on_each_pair's_order": {"agree": 0, "disagree": 0, "too_close_to_tell": 3}, "mean_difference": 8.33, "mean_absolute_difference_as_percent_of_the_mean_size": 1.9, "mean_absolute_difference_in_changes_between_members_as_percent_of_their_mean_size": null}, "RPBE against rev-vdW-DF2": {"on_each_member's_sign": {"agree": 3, "disagree": 0}, "on_each_pair's_order": {"agree": 0, "disagree": 0, "too_close_to_tell": 3}, "mean_difference": 25.0, "mean_absolute_difference_as_percent_of_the_mean_size": 5.6, "mean_absolute_difference_in_changes_between_members_as_percent_of_their_mean_size": null}}}, {"quantity": "the lowest temperature at which the precursor by itself goes on depositing if its carbon can also become graphite with no barrier, in K", "methods_and_checks": ["Our own mean-field simulations of thermal ALD on one face of the film, every 25 °C from 50 to 650 °C, with rate constants from plane-wave DFT: rev-vdW-DF2's structures and vibrations, and each functional's single points. Doses are 10 Pa of the precursor for 2 s and 100 Pa of each co-reactant for 10 s. optB88-vdW is close kin to rev-vdW-DF2, and RPBE has no dispersion, which can give a molecule a false barrier to landing. The model has only the film's own surface and buries free carbon only where a quantity says so, so it can miss the decomposition that ends a real window. It assumes that by-products never return, so that an uphill cycle can run, that a dose of Si or B limits itself, and that just one layer of a compound film can react in a cycle, and mixes freely. It also assumes that H and a co-reactant's own species don't crowd the precursor's, though in DFT's layers they do. Many windows rest on that, so a note gives rev-vdW-DF2's value with shared crowding where it differs. Each cycle has its own list of steps, whose choice can change a carbon-bearing precursor's growth hundreds of times, and decide whether there is any. A full layer can jam, since a step's products need their whole size in it, which can give a false lack of growth. Growth can be very sensitive to those sizes: making one residue 7% smaller cut one cycle's a hundredfold, and giving fragments that differ only in H their own sizes, in place of one, moved some onsets by over 200 K, in several functionals alike. Growth counts as the film's where it's near its composition, the precursor doesn't go on depositing with its residues, and no one foreign solid stays favoured, with over one atom a nm² of its foreign elements on the face, through all the doses (in unlimited growth, the precursor's) of the last cycle, or of most of the last ones where they swing. One usually is after some dose, so a real film may be impure. Growth doesn't count as self-limited where a longer dose of the precursor, or of a co-reactant with Al or Zn, was found to raise the deposit steeply, to several layers. All four functionals put every checked deposition from a halide, a carbonyl or RuO4 too far uphill, by about half of its enthalpy's mean size, so a lack of growth, or etching, may be false even where they agree. This model missed our pass mark against published processes (70% of each outcome right, and temperatures within 50 K, better than guessing their median and 75% in order). So did an earlier version, whose cases guided its changes. It ran at its own doses, on flat faces, and is fitted to no case, but wasn't built blind to any. Growth counted, self-limited or not, at any temperature that the paper tried, unless one foreign solid stayed favoured. The figures are rev-vdW-DF2's. Its new cases are too few for a pass. Of 6 processes that grew the metal, it grew it in 3, but all of those are just old cases with one more dose. In 6 that grew an oxide or a nitride, it grew no metal, but nothing else either. For 7 precursors, its temperatures of decomposition were a mean 219 K from the published ones (42% of the absolute temperature; +162 K with its sign), or 120 K (23%; +40 K) if their carbon can become graphite, against 85 K for guessing their median. Many of the published ones are only upper bounds, and one is disputed. On the old cases, which are no test of the changes, it grew the metal in 19 of the 24 that did (RPBE in 4, and rev-vdW-DF2 in 2 if every adsorbate crowds every other), and wrongly in 3 of the 11 that didn't. It was off by 78 K (16%; +58 K) in 18 lowest reported temperatures of growth, against 47 K for guessing, and by 267 K (50%; +255 K) in 8 of decomposition, or 126 K (24%; +37 K) with graphite, against 86 K. Temperatures outside 50 to 650 °C count as those ends, and without graphite 9 of the 15 precursors didn't decompose below 650 °C. Most of the processes that grew the metal burn the ligands of Ru, Rh or Ir, and none confirms the model's growth from a chloride, or of a silicide or an aluminide. The model also missed our pass mark on published processes for Co, Cu, Ni, Pt, W and four nitrides, with no silicide or aluminide among them. They were listed beforehand, but the model was then changed after runs on closely related cycles, and a few weren't calculated. In rev-vdW-DF2 it grew the metal in 13 of 15 that did (7 if every adsorbate crowds every other, and 4 in RPBE), though two of those were only a Cu precursor's own decomposition. The count stayed at 13 until more of nitrogen's steps were added, which made it 14, but that came after these results had been seen, so the gain is no test. It grew the metal in just 2 of 12 more that had been set aside as poorer tests. It grew a conducting nitride in 2 of 10 that did, and only from 450 °C. Of 28 that gave an oxide, another nitride or nothing, it wrongly grew the conductor in 11 (4 with that crowding), and nothing in 14. With O₂ or O₃ as the only co-reactant, all 12 processes of Co, Cu, Ni and W really gave oxides, but it gave the metal in 7. It was off by a mean 122 K (23% of the absolute temperature; +89 K with its sign) in 11 lowest reported temperatures of growth, most of all on the nitrides, against 79 K for guessing their median. In 11 temperatures of decomposition, many only bounds and none on Cu or Ni, it was off by 264 K (51%; +264 K), or 135 K (26%; +84 K) with graphite, against 66 K. Those figures count as 650 °C the 2 that didn't grow below that, and the 7 that didn't decompose (1 with graphite)."], "members": [{"member": "η₂-CuAl(001)", "note": "With shared crowding, 773 K. As the precursor lands, a ligand already lets go of much of its hold on the metal, so its binding includes that, and its first barriers aren't those of the whole molecule. Whether a search finds such a form is partly chance, and can make similar precursors' binding differ by over 2 eV. The precursor's carbon has no sink in the model's main runs, so any that stays shuts the face, and limits the growth by assumption. A lack of deposition by the precursor alone, or a window's upper end, is therefore no sign that it's stable. In the other limit, if its carbon can also become graphite with no barrier, which may be too easy, the precursor alone first goes on depositing at 475 °C in rev-vdW-DF2. Only bare C atoms and chains become graphite, so any other fragments can jam the face, and delay that by over 100 K. Near or below the simulated amounts of CH3*, DFT's layers rebuild the face or react, so their saturation is unsure, and a real face may go on reacting.", "rev-vdW-DF2": 748.0, "r²SCAN+rVV10": 773.0, "optB88-vdW": 748.0, "RPBE": 798.0}, {"member": "θ-CuAl₂(001)", "note": "With shared crowding, 573 K. As the precursor lands, a ligand already lets go of much of its hold on the metal, so its binding includes that, and its first barriers aren't those of the whole molecule. Whether a search finds such a form is partly chance, and can make similar precursors' binding differ by over 2 eV. The precursor's carbon has no sink in the model's main runs, so any that stays shuts the face, and limits the growth by assumption. A lack of deposition by the precursor alone, or a window's upper end, is therefore no sign that it's stable. In the other limit, if its carbon can also become graphite with no barrier, which may be too easy, the precursor alone first goes on depositing at 325 °C in rev-vdW-DF2. Only bare C atoms and chains become graphite, so any other fragments can jam the face, and delay that by over 100 K. Near or below the simulated amounts of Cu* and CH3*, DFT's layers rebuild the face or react, so their saturation is unsure, and a real face may go on reacting.", "rev-vdW-DF2": 598.0, "r²SCAN+rVV10": 623.0, "optB88-vdW": 598.0, "RPBE": 673.0}, {"member": "θ-CuAl₂(101)", "note": "With shared crowding, 648 K. As the precursor lands, a ligand already lets go of much of its hold on the metal, so its binding includes that, and its first barriers aren't those of the whole molecule. Whether a search finds such a form is partly chance, and can make similar precursors' binding differ by over 2 eV. The precursor's carbon has no sink in the model's main runs, so any that stays shuts the face, and limits the growth by assumption. A lack of deposition by the precursor alone, or a window's upper end, is therefore no sign that it's stable. In the other limit, if its carbon can also become graphite with no barrier, which may be too easy, the precursor alone first goes on depositing at 350 °C in rev-vdW-DF2. Only bare C atoms and chains become graphite, so any other fragments can jam the face, and delay that by over 100 K. Near or below the simulated amounts of Cu*, DFT's layers rebuild the face or react, so their saturation is unsure, and a real face may go on reacting.", "rev-vdW-DF2": 623.0, "r²SCAN+rVV10": 673.0, "optB88-vdW": 598.0, "RPBE": 648.0}], "agreement": {"margin": 25.0, "all methods but RPBE": {"on_each_member's_sign": {"agree": 3, "disagree": 0}, "on_each_pair's_order": {"agree": 2, "disagree": 0, "too_close_to_tell": 1}}, "all methods": {"on_each_member's_sign": {"agree": 3, "disagree": 0}, "on_each_pair's_order": {"agree": 2, "disagree": 0, "too_close_to_tell": 1}}, "r²SCAN+rVV10 against rev-vdW-DF2": {"on_each_member's_sign": {"agree": 3, "disagree": 0}, "on_each_pair's_order": {"agree": 2, "disagree": 0, "too_close_to_tell": 1}, "mean_difference": 33.3, "mean_absolute_difference_as_percent_of_the_mean_size": 5.1, "mean_absolute_difference_in_changes_between_members_as_percent_of_their_mean_size": 16.7}, "optB88-vdW against rev-vdW-DF2": {"on_each_member's_sign": {"agree": 3, "disagree": 0}, "on_each_pair's_order": {"agree": 2, "disagree": 0, "too_close_to_tell": 1}, "mean_difference": -8.33, "mean_absolute_difference_as_percent_of_the_mean_size": 1.3, "mean_absolute_difference_in_changes_between_members_as_percent_of_their_mean_size": 16.7}, "RPBE against rev-vdW-DF2": {"on_each_member's_sign": {"agree": 3, "disagree": 0}, "on_each_pair's_order": {"agree": 2, "disagree": 0, "too_close_to_tell": 1}, "mean_difference": 50.0, "mean_absolute_difference_as_percent_of_the_mean_size": 7.6, "mean_absolute_difference_in_changes_between_members_as_percent_of_their_mean_size": 33.3}}}, {"quantity": "the width of the film's window of self-limited growth up to 400 °C, in K (25 for each temperature in it)", "methods_and_checks": ["Our own mean-field simulations of thermal ALD on one face of the film, every 25 °C from 50 to 650 °C, with rate constants from plane-wave DFT: rev-vdW-DF2's structures and vibrations, and each functional's single points. Doses are 10 Pa of the precursor for 2 s and 100 Pa of each co-reactant for 10 s. optB88-vdW is close kin to rev-vdW-DF2, and RPBE has no dispersion, which can give a molecule a false barrier to landing. The model has only the film's own surface and buries free carbon only where a quantity says so, so it can miss the decomposition that ends a real window. It assumes that by-products never return, so that an uphill cycle can run, that a dose of Si or B limits itself, and that just one layer of a compound film can react in a cycle, and mixes freely. It also assumes that H and a co-reactant's own species don't crowd the precursor's, though in DFT's layers they do. Many windows rest on that, so a note gives rev-vdW-DF2's value with shared crowding where it differs. Each cycle has its own list of steps, whose choice can change a carbon-bearing precursor's growth hundreds of times, and decide whether there is any. A full layer can jam, since a step's products need their whole size in it, which can give a false lack of growth. Growth can be very sensitive to those sizes: making one residue 7% smaller cut one cycle's a hundredfold, and giving fragments that differ only in H their own sizes, in place of one, moved some onsets by over 200 K, in several functionals alike. Growth counts as the film's where it's near its composition, the precursor doesn't go on depositing with its residues, and no one foreign solid stays favoured, with over one atom a nm² of its foreign elements on the face, through all the doses (in unlimited growth, the precursor's) of the last cycle, or of most of the last ones where they swing. One usually is after some dose, so a real film may be impure. Growth doesn't count as self-limited where a longer dose of the precursor, or of a co-reactant with Al or Zn, was found to raise the deposit steeply, to several layers. All four functionals put every checked deposition from a halide, a carbonyl or RuO4 too far uphill, by about half of its enthalpy's mean size, so a lack of growth, or etching, may be false even where they agree. This model missed our pass mark against published processes (70% of each outcome right, and temperatures within 50 K, better than guessing their median and 75% in order). So did an earlier version, whose cases guided its changes. It ran at its own doses, on flat faces, and is fitted to no case, but wasn't built blind to any. Growth counted, self-limited or not, at any temperature that the paper tried, unless one foreign solid stayed favoured. The figures are rev-vdW-DF2's. Its new cases are too few for a pass. Of 6 processes that grew the metal, it grew it in 3, but all of those are just old cases with one more dose. In 6 that grew an oxide or a nitride, it grew no metal, but nothing else either. For 7 precursors, its temperatures of decomposition were a mean 219 K from the published ones (42% of the absolute temperature; +162 K with its sign), or 120 K (23%; +40 K) if their carbon can become graphite, against 85 K for guessing their median. Many of the published ones are only upper bounds, and one is disputed. On the old cases, which are no test of the changes, it grew the metal in 19 of the 24 that did (RPBE in 4, and rev-vdW-DF2 in 2 if every adsorbate crowds every other), and wrongly in 3 of the 11 that didn't. It was off by 78 K (16%; +58 K) in 18 lowest reported temperatures of growth, against 47 K for guessing, and by 267 K (50%; +255 K) in 8 of decomposition, or 126 K (24%; +37 K) with graphite, against 86 K. Temperatures outside 50 to 650 °C count as those ends, and without graphite 9 of the 15 precursors didn't decompose below 650 °C. Most of the processes that grew the metal burn the ligands of Ru, Rh or Ir, and none confirms the model's growth from a chloride, or of a silicide or an aluminide. The model also missed our pass mark on published processes for Co, Cu, Ni, Pt, W and four nitrides, with no silicide or aluminide among them. They were listed beforehand, but the model was then changed after runs on closely related cycles, and a few weren't calculated. In rev-vdW-DF2 it grew the metal in 13 of 15 that did (7 if every adsorbate crowds every other, and 4 in RPBE), though two of those were only a Cu precursor's own decomposition. The count stayed at 13 until more of nitrogen's steps were added, which made it 14, but that came after these results had been seen, so the gain is no test. It grew the metal in just 2 of 12 more that had been set aside as poorer tests. It grew a conducting nitride in 2 of 10 that did, and only from 450 °C. Of 28 that gave an oxide, another nitride or nothing, it wrongly grew the conductor in 11 (4 with that crowding), and nothing in 14. With O₂ or O₃ as the only co-reactant, all 12 processes of Co, Cu, Ni and W really gave oxides, but it gave the metal in 7. It was off by a mean 122 K (23% of the absolute temperature; +89 K with its sign) in 11 lowest reported temperatures of growth, most of all on the nitrides, against 79 K for guessing their median. In 11 temperatures of decomposition, many only bounds and none on Cu or Ni, it was off by 264 K (51%; +264 K), or 135 K (26%; +84 K) with graphite, against 66 K. Those figures count as 650 °C the 2 that didn't grow below that, and the 7 that didn't decompose (1 with graphite)."], "members": [{"member": "η₂-CuAl(001)", "note": "As the precursor lands, a ligand already lets go of much of its hold on the metal, so its binding includes that, and its first barriers aren't those of the whole molecule. Whether a search finds such a form is partly chance, and can make similar precursors' binding differ by over 2 eV. The precursor's carbon has no sink in the model's main runs, so any that stays shuts the face, and limits the growth by assumption. A lack of deposition by the precursor alone, or a window's upper end, is therefore no sign that it's stable. In the other limit, if its carbon can also become graphite with no barrier, which may be too easy, the precursor alone first goes on depositing at 475 °C in rev-vdW-DF2. Only bare C atoms and chains become graphite, so any other fragments can jam the face, and delay that by over 100 K. Near or below the simulated amounts of CH3*, DFT's layers rebuild the face or react, so their saturation is unsure, and a real face may go on reacting.", "rev-vdW-DF2": 0.0, "r²SCAN+rVV10": 0.0, "optB88-vdW": 0.0, "RPBE": 0.0}, {"member": "θ-CuAl₂(001)", "note": "As the precursor lands, a ligand already lets go of much of its hold on the metal, so its binding includes that, and its first barriers aren't those of the whole molecule. Whether a search finds such a form is partly chance, and can make similar precursors' binding differ by over 2 eV. The precursor's carbon has no sink in the model's main runs, so any that stays shuts the face, and limits the growth by assumption. A lack of deposition by the precursor alone, or a window's upper end, is therefore no sign that it's stable. In the other limit, if its carbon can also become graphite with no barrier, which may be too easy, the precursor alone first goes on depositing at 325 °C in rev-vdW-DF2. Only bare C atoms and chains become graphite, so any other fragments can jam the face, and delay that by over 100 K. At 400 °C in optB88-vdW the cycles don't settle, but swing, and their mean is given. Such swings need the model's uniform layer, and may not be real. Near or below the simulated amounts of Cu* and CH3*, DFT's layers rebuild the face or react, so their saturation is unsure, and a real face may go on reacting.", "rev-vdW-DF2": 0.0, "r²SCAN+rVV10": 0.0, "optB88-vdW": 0.0, "RPBE": 0.0}, {"member": "θ-CuAl₂(101)", "note": "As the precursor lands, a ligand already lets go of much of its hold on the metal, so its binding includes that, and its first barriers aren't those of the whole molecule. Whether a search finds such a form is partly chance, and can make similar precursors' binding differ by over 2 eV. The precursor's carbon has no sink in the model's main runs, so any that stays shuts the face, and limits the growth by assumption. A lack of deposition by the precursor alone, or a window's upper end, is therefore no sign that it's stable. In the other limit, if its carbon can also become graphite with no barrier, which may be too easy, the precursor alone first goes on depositing at 350 °C in rev-vdW-DF2. Only bare C atoms and chains become graphite, so any other fragments can jam the face, and delay that by over 100 K. In rev-vdW-DF2 at 200 to 400 °C a dose converts or removes nearly all of the main solid in the one layer within reach, so with a deeper reach it might go on. Near or below the simulated amounts of Cu*, DFT's layers rebuild the face or react, so their saturation is unsure, and a real face may go on reacting.", "rev-vdW-DF2": 0.0, "r²SCAN+rVV10": 0.0, "optB88-vdW": 0.0, "RPBE": 0.0}], "agreement": {"margin": 25.0, "all methods but RPBE": {"on_each_member's_sign": {"agree": 0, "disagree": 0, "too_close_to_tell": 3}, "on_each_pair's_order": {"agree": 0, "disagree": 0, "too_close_to_tell": 3}}, "all methods": {"on_each_member's_sign": {"agree": 0, "disagree": 0, "too_close_to_tell": 3}, "on_each_pair's_order": {"agree": 0, "disagree": 0, "too_close_to_tell": 3}}, "r²SCAN+rVV10 against rev-vdW-DF2": {"on_each_member's_sign": {"agree": 0, "disagree": 0, "too_close_to_tell": 3}, "on_each_pair's_order": {"agree": 0, "disagree": 0, "too_close_to_tell": 3}, "mean_difference": 0.0, "mean_absolute_difference_as_percent_of_the_mean_size": null, "mean_absolute_difference_in_changes_between_members_as_percent_of_their_mean_size": null}, "optB88-vdW against rev-vdW-DF2": {"on_each_member's_sign": {"agree": 0, "disagree": 0, "too_close_to_tell": 3}, "on_each_pair's_order": {"agree": 0, "disagree": 0, "too_close_to_tell": 3}, "mean_difference": 0.0, "mean_absolute_difference_as_percent_of_the_mean_size": null, "mean_absolute_difference_in_changes_between_members_as_percent_of_their_mean_size": null}, "RPBE against rev-vdW-DF2": {"on_each_member's_sign": {"agree": 0, "disagree": 0, "too_close_to_tell": 3}, "on_each_pair's_order": {"agree": 0, "disagree": 0, "too_close_to_tell": 3}, "mean_difference": 0.0, "mean_absolute_difference_as_percent_of_the_mean_size": null, "mean_absolute_difference_in_changes_between_members_as_percent_of_their_mean_size": null}}}]}